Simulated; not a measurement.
{"material": "Pm-3m SrHg(110) on P-4m2 HgCdTe₂(100) [zincblende (110)]", "family": "metals on semiconductors and insulators", "design": {"substrate": "HgCdTe2", "film": "SrHg", "fit": 1}, "method": "One abrupt interface between two stoichiometric slabs in vacuum, at 0 K, with the film strained to the substrate. Indices are on the axes of each space group's standard setting. Each crystal was relaxed beforehand in r²SCAN+rVV10 in VASP. The learned potential PET-MAD ranked its faces and endings, and with D3 chose the arrangement, and but for magnetic metals and some other magnets set the film's thinning and inner displacements and each slab's far face, which DFT holds as they are. r²SCAN+rVV10 in our DFT code (PAW, 480 eV, dipole correction) relaxed up to 6 Å on each side of the interface, and the same atoms of each slab alone, for up to three pairs of endings. The values are those of the pair with the highest work of separation less the cost of its two cuts, which is the potential's less what the bare slabs gain in DFT. Band edges are those of the unstrained bulk crystals in HSE06, plus any spin–orbit shift from r²SCAN in VASP, lined up by the atoms' potentials in each slab's middle, and followed to the interface along any field there.", "check_against_measurements": {"summary": "The barriers were compared with published measurements on 249 pairs, whatever face was measured and with a pair's two barriers related by its measured gap, and were 0.45 eV off for electrons and 0.53 for holes (root mean square), with the largest misses on wide gaps. Their differences between two substrates under one metal beat predicting none, though for electrons only narrowly without the gaps of over 5 eV, but those between two metals on one substrate didn't: they were 0.44 eV off against 0.38, though 70% of those measured at 0.2 eV or more had the right sign. The works were compared with those of 62 pairs, mostly from liquid drops on ceramics or glass and then raised by 28% (the median by which the solid metals' calculated surface energies exceed their liquids' measured surface tensions), and were 0.76 J/m² too high on average, most of all on nitrides, SiC and diamond, and their differences were worse than predicting none (1.04 against 0.54 J/m²). The dipole is unchecked. Where two metals' barriers were calculated to differ by 0.65 eV or more, the measured difference was typically a third of that, so a ranking of metals is the calculation's, and may not hold in real contacts. The 25 electron barriers that were calculated at 0.6 eV or less, with 1.5 eV or more for holes, were 0.5 eV too low on average. About a fifth of the library was added after this comparison: most of its magnets, ordered alloys and semimetals, every crystal of over 24 atoms, and those with Pr, Nd or a noble gas. Eleven electron barriers with those metals, seven of them Cr's, were then 0.77 eV off, or 0.43 without Cr on BN, which was 2.2 eV too low. Three more were stopped unfinished.", "properties": {"electron barrier": {"bar": "missed, with an error in a change of substrate of 0.63 eV, against a bar of 0.40 and 1.31 for predicting no change", "least_change_taken_as_resolved": "0.65 eV"}, "hole barrier": {"bar": "missed, with an error in a change of substrate of 0.80 eV, against a bar of 0.40 and 1.71 for predicting no change", "least_change_taken_as_resolved": "0.8 eV"}}, "failed": {"a barrier's change between two metals on one substrate": "an error of 0.44 eV, against a bar of 0.40 and 0.38 for predicting no change", "work of separation": "an error in a change of 1.04 J/m², against a bar of 0.45 and 0.54 for predicting no change"}}, "known_limit": "Against measurements of liquid metals on crystals with a gap, this method's works of separation did worse than predicting no change. They are those of ideal, clean faces, and can be many times the measured ones, above all on diamond, SiC and nitrides.", "warnings": ["Spin–orbit coupling may close or invert HgCdTe₂'s gap, which these edges don't allow for, so they may be out by a few tenths of an eV.", "Under this face, HgCdTe₂'s ordered cell has planes with unlike shares of Hg and Cd, where a random alloy's are alike. So its bare levels and the values belong to this ordering and ending, and needn't be the alloy's.", "HgCdTe₂ is a small ordered cell, which stands for a crystal whose mixed atoms are usually disordered. Its gap and band edges may differ from a random one's by a few tenths of an eV.", "Nothing tests how far the two crystals would react in time, or whether this interface could be grown. Other faces, endings or oxygen contents can give very different values."], "caution": "Some of these results are doubtful; see the notes after them.", "substrate": {"formula": "HgCdTe2", "space_group": "P-4m2", "lattice_lengths_A": [4.609, 4.609, 6.555], "face": "(100)", "cells_in_the_ending": 1, "outer_planes_before_relaxing": "HgTe, CdTe at 2.3 Å", "on_the_relaxed_bare_face": "each element's outermost atom lies at a depth of 0.0 Å for Te, 0.8 Å for Hg and 2.4 Å for Cd", "hse06_gap_eV": 0.43, "r2scan_rvv10_gap_without_spin_orbit_coupling_eV": 0.29, "spin_orbit_coupling_included": true, "bare_ionisation_energy_eV": 5.21, "bare_electron_affinity_eV": 4.77}, "film": {"formula": "SrHg", "space_group": "Pm-3m", "lattice_lengths_A": [3.949, 3.949, 3.949], "face": "(110)", "cells_in_the_ending": 1, "outer_planes_before_relaxing": "SrHg, SrHg at 2.8 Å", "on_the_relaxed_bare_face": "each element's outermost atom lies at a depth of 0.0 Å for Sr and 0.2 Å for Hg", "note": "The lattice lengths are the unstrained crystal's, and the bare levels the strained film's.", "bare_work_function_eV": 2.83}, "fit": "4 cells of SrHg(110) on 3 of HgCdTe₂(100), with [001] along [011], in 90.6 Å² and 100 atoms; the film is strained by +1.7% and +1.1% in the plane and −0.6% along its normal", "values": {"electron_barrier_eV": -0.08, "hole_barrier_eV": 0.51, "work_of_separation_J_per_m2": 1.31, "shortest_distance_across_A": 2.83, "interface_dipole_eV": -1.86}, "standard_errors": {"electron_barrier_eV": 0.2, "hole_barrier_eV": 0.2, "interface_dipole_eV": 0.2}, "definitions": {"electron_barrier_eV": "The substrate's conduction edge less the Fermi level.", "hole_barrier_eV": "The Fermi level less the substrate's valence edge.", "work_of_separation_J_per_m2": "The energy to part the interface into two relaxed slabs, with the film still strained.", "shortest_distance_across_A": "The shortest distance between an atom of the substrate and one of the film.", "interface_dipole_eV": "How far joining raises the film's levels against the substrate's, from where a common vacuum level puts them.", "standard_errors": "Rough allowances for tied endings, a field in a slab, charge in r²SCAN's bands or a semimetal's gap on the k-mesh. They aren't statistical, and leave out the method's own error."}, "search": ["the learned potential PET-MAD, with D3's dispersion, relaxed 32 placings of 2 pairs of endings, and has a work of separation of 1.34 J/m² for this one", "HgCdTe₂ ends, before relaxing and in one cell of its face, in HgTe, CdTe at 2.3 Å", "SrHg ends, before relaxing and in one cell of its face, in SrHg, SrHg at 2.8 Å", "HgCdTe₂'s indices are on its ordered cell's axes, and its (100) is the (110) face of its parent zincblende"], "other_endings": ["in the same DFT with HgCdTe₂ ending in CdTe, HgTe at 2.3 Å, which ranks 0.28 J/m² behind: electron barrier −0.53 eV, hole barrier 0.96 eV, dipole −1.31 eV and work of separation 1.03 J/m², with a bare ionisation energy of 5.10 eV for HgCdTe₂ and Hg–Cd nearest across (its joined cell's furthest atom, of Sr, moved 2.34 Å; less sure, for charge in r²SCAN's own bands, a negative barrier, a rearranged joined cell and the start of a reaction or of mixing)"], "bonding": "shortest distance across 2.83 Å (Hg–Hg, the film's atom first); contacts within 1.17 times their covalent radii and 0.7 Å of both atoms' shortest: Hg–Hg 3.3 per nm² at 2.83–3.04 Å, Hg–Te 1.1 per nm² at 3.04 Å, Sr–Te 7.7 per nm² at 3.13–3.34 Å, Sr–Hg 6.6 per nm² at 3.19–3.48 Å", "structure": {"cell_A": [[4.609, 6.555, 0.0], [-9.218, 6.555, 0.0], [0.0, 0.0, 48.0]], "symbols": "Cd Te Hg Te Cd Te Hg Te Cd Te Hg Te Cd Te Hg Te Cd Te Hg Te Cd Te Hg Te Cd Te Hg Te Cd Te Hg Te Cd Te Hg Te Cd Te Hg Te Cd Te Hg Te Cd Te Hg Te Cd Te Hg Te Cd Te Hg Te Cd Te Hg Te Sr Hg Sr Hg Sr Hg Sr Hg Sr Hg Sr Hg Sr Hg Sr Hg Sr Hg Sr Hg Sr Hg Sr Hg Sr Hg Sr Hg Sr Hg Sr Hg Sr Hg Sr Hg Sr Hg Sr Hg", "substrate_atoms": 60, "positions_from_the_learned_potential_A": [[-2.3, 9.4, 7.45], [-4.61, 8.07, 6.63], [-4.61, 6.68, 9.05], [-6.91, 4.98, 9.22], [-2.3, 9.83, 11.47], [-4.61, 8.2, 11.47], [-4.61, 6.56, 13.78], [-2.3, 11.46, 13.78], [-2.3, 9.83, 16.08], [-4.61, 8.2, 16.08], [-4.61, 6.56, 18.38], [-2.3, 11.46, 18.38], [-2.3, 9.83, 20.69], [-4.61, 8.2, 20.69], [-4.61, 6.56, 22.99], [-2.3, 11.46, 22.99], [-2.32, 9.76, 25.2], [-4.63, 8.18, 25.31], [-4.64, 6.98, 27.96], [-2.61, 11.52, 27.47], [-6.91, 9.4, 7.45], [0.0, 1.51, 6.63], [0.0, 0.12, 9.05], [2.31, 4.98, 9.22], [2.3, 3.28, 11.47], [-0.0, 1.65, 11.47], [0.0, 0.0, 13.78], [2.3, 4.91, 13.78], [2.3, 3.28, 16.08], [-0.0, 1.65, 16.08], [0.0, 0.0, 18.38], [2.3, 4.91, 18.38], [2.3, 3.28, 20.69], [-0.0, 1.65, 20.69], [0.0, 0.0, 22.99], [2.3, 4.91, 22.99], [2.31, 3.29, 25.32], [0.02, 1.63, 25.33], [-0.08, 0.98, 28.16], [2.35, 4.3, 28.08], [-2.3, 2.85, 7.45], [0.0, 8.07, 6.63], [0.0, 6.68, 9.05], [-2.3, 4.98, 9.22], [-2.3, 3.28, 11.47], [0.0, 8.2, 11.47], [0.0, 6.56, 13.78], [-2.3, 4.91, 13.78], [-2.3, 3.28, 16.08], [0.0, 8.2, 16.08], [0.0, 6.56, 18.38], [-2.3, 4.91, 18.38], [-2.3, 3.28, 20.69], [0.0, 8.2, 20.69], [0.0, 6.56, 22.99], [-2.3, 4.91, 22.99], [-2.3, 3.17, 25.17], [-0.01, 8.12, 25.39], [-0.28, 9.84, 28.27], [-2.37, 4.85, 27.47], [-0.05, 6.13, 41.37], [3.4, 6.12, 41.22], [2.25, 4.49, 38.55], [1.1, 7.77, 38.63], [-0.05, 6.13, 35.82], [3.4, 6.13, 35.82], [2.24, 4.53, 32.99], [1.08, 7.77, 32.89], [0.12, 6.57, 28.23], [3.35, 6.25, 30.5], [-4.66, 9.41, 41.37], [-1.21, 9.4, 41.22], [-2.36, 7.77, 38.55], [-3.51, 11.05, 38.63], [-4.66, 9.41, 35.82], [-1.21, 9.41, 35.82], [-2.43, 7.73, 33.22], [-3.51, 10.99, 32.89], [-4.29, 9.65, 29.65], [-0.97, 8.71, 30.74], [-2.36, 2.85, 41.37], [1.1, 2.85, 41.22], [-0.05, 1.22, 38.55], [-1.21, 4.49, 38.63], [-2.36, 2.85, 35.82], [1.1, 2.85, 35.82], [-0.05, 1.22, 33.08], [-1.19, 4.51, 33.03], [-2.16, 3.03, 30.1], [1.21, 2.76, 30.46], [-6.97, 6.13, 41.37], [-3.51, 6.12, 41.22], [-4.66, 4.49, 38.55], [-5.81, 7.77, 38.63], [-6.97, 6.13, 35.82], [-3.51, 6.13, 35.82], [-4.66, 4.46, 33.07], [-5.79, 7.89, 33.03], [-6.73, 6.27, 30.29], [-3.27, 6.36, 30.51]], "relaxed_positions_A": [[-2.3, 9.4, 7.45], [-4.61, 8.07, 6.63], [-4.61, 6.68, 9.05], [-6.91, 4.98, 9.22], [-2.3, 9.83, 11.47], [-4.61, 8.2, 11.47], [-4.61, 6.56, 13.78], [-2.3, 11.46, 13.78], [-2.3, 9.83, 16.08], [-4.61, 8.2, 16.08], [-4.61, 6.56, 18.38], [-2.3, 11.46, 18.38], [-2.3, 9.83, 20.69], [-4.61, 8.2, 20.69], [-4.61, 6.56, 22.99], [-2.3, 11.46, 22.99], [-2.31, 9.74, 25.21], [-4.63, 8.15, 25.3], [-4.63, 6.94, 27.97], [-2.61, 11.55, 27.44], [-6.91, 9.4, 7.45], [0.0, 1.51, 6.63], [0.0, 0.12, 9.05], [2.31, 4.98, 9.22], [2.3, 3.28, 11.47], [0.0, 1.65, 11.47], [0.0, 0.0, 13.78], [2.3, 4.91, 13.78], [2.3, 3.28, 16.08], [0.0, 1.65, 16.08], [0.0, 0.0, 18.38], [2.3, 4.91, 18.38], [2.3, 3.28, 20.69], [0.0, 1.65, 20.69], [0.0, 0.0, 22.99], [2.3, 4.91, 22.99], [2.31, 3.26, 25.31], [0.0, 1.62, 25.31], [-0.03, 1.03, 28.17], [2.4, 4.26, 28.08], [-2.3, 2.85, 7.45], [0.0, 8.07, 6.63], [0.0, 6.68, 9.05], [-2.3, 4.98, 9.22], [-2.3, 3.28, 11.47], [0.0, 8.2, 11.47], [0.0, 6.56, 13.78], [-2.3, 4.91, 13.78], [-2.3, 3.28, 16.08], [0.0, 8.2, 16.08], [0.0, 6.56, 18.38], [-2.3, 4.91, 18.38], [-2.3, 3.28, 20.69], [0.0, 8.2, 20.69], [0.0, 6.56, 22.99], [-2.3, 4.91, 22.99], [-2.32, 3.18, 25.19], [0.0, 8.09, 25.41], [-0.31, 9.84, 28.27], [-2.36, 4.9, 27.46], [-0.1, 6.17, 41.32], [3.36, 6.16, 41.16], [2.21, 4.53, 38.5], [1.05, 7.81, 38.58], [-0.1, 6.17, 35.76], [3.36, 6.17, 35.76], [2.2, 4.55, 33.01], [1.05, 7.76, 32.89], [0.16, 6.54, 28.33], [3.36, 6.2, 30.5], [-4.71, 9.44, 41.32], [-1.25, 9.44, 41.16], [-2.4, 7.81, 38.5], [-3.55, 11.09, 38.58], [-4.71, 9.45, 35.76], [-1.25, 9.45, 35.76], [-2.47, 7.79, 33.23], [-3.57, 11.0, 32.81], [-4.19, 9.62, 29.65], [-0.89, 8.74, 30.81], [-2.4, 2.89, 41.32], [1.05, 2.88, 41.16], [-0.1, 1.25, 38.5], [-1.25, 4.53, 38.58], [-2.4, 2.89, 35.76], [1.05, 2.89, 35.76], [-0.06, 1.24, 33.06], [-1.23, 4.64, 32.91], [-2.14, 3.0, 30.07], [1.17, 2.89, 30.48], [-7.01, 6.17, 41.32], [-3.56, 6.16, 41.16], [-4.71, 4.53, 38.5], [-5.86, 7.81, 38.58], [-7.01, 6.17, 35.76], [-3.56, 6.17, 35.76], [-4.72, 4.52, 33.08], [-5.79, 7.95, 33.01], [-6.76, 6.37, 30.27], [-3.17, 6.3, 30.56]], "largest_force_eV_per_A": 0.042}, "notes_on_the_results": {"warnings": ["The Fermi level has reached r²SCAN's own conduction band, whose carriers hold it back, so the barriers are less sure. The edges are read just behind the relaxed atoms.", "A negative barrier's size isn't reliable, since the edges were corrected after the charge had settled, and the k-mesh misses the band's extremum. It means that there is little or no barrier, and that the other is about the gap.", "The joined cell has rearranged, moving an atom of Hg in HgCdTe₂ by 3.4 Å and an atom of Sr in SrHg by 1.9 Å, and another search could end elsewhere.", "The crystals have begun to react or mix, and the values include that. These atoms have lost at least half of their shortest bonds to their own crystal, and are bonded to the other: 1 Te of HgCdTe₂ (from Hg to Hg)."]}, "run_times": ["structure search with the learned potential PET-MAD and D3 (100 atoms): 187 s on 16 vCPUs (Intel Xeon).", "r²SCAN+rVV10 potentials and edges of a bulk crystal in our DFT code (4 atoms): 4 s on 16 vCPUs (AMD EPYC).", "HSE06 band edges of a bulk crystal in our DFT code (4 atoms): 8 s on 16 vCPUs (AMD EPYC).", "r²SCAN+rVV10 relaxation of a slab in our DFT code, 5 runs (40 to 100 atoms): 69 to 400 s each on 16 vCPUs (AMD EPYC).", "r²SCAN+rVV10 single point of a slab in our DFT code, 5 runs (40 to 100 atoms): 58 to 354 s each on 16 vCPUs (AMD EPYC)."]}